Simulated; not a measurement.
{"subject": "Diffusion of Al along the Σ5 (210)[001] symmetric tilt boundary of Ir (fcc)", "series": ["Solutes and the host's own atoms diffusing along the Σ5 (210)[001] symmetric tilt boundary of Ir (fcc), in which the moving element changes", "Diffusion of Al along grain boundaries of Ir (fcc), in which the boundary changes", "Diffusion of Al along the Σ5 (210)[001] symmetric tilt boundary of metals, in which the host changes"], "method": "Plane-wave PAW r²SCAN, at a cutoff of 570 eV, with no spin–orbit coupling, zero-point energy, tunnelling or entropy. The periodic cell has 150 sites and one defect, 8.6 Å from its images. Its size is fixed, as are the atoms at its second boundary, 13.3 Å away. The perfect crystal's cell has 108 sites, and meshes that are about as dense. A learned potential proposed the defect's forms and the hops between them, some of several atoms at once, within about 4.5 Å of the boundary. An optimiser of ours then relaxed on r²SCAN's forces the forms that might be lowest, and the forms and saddles of the lowest routes, aiming at 0.03 eV/Å, on 5 k-points and with a Gaussian smearing of 0.25 eV. Those runs had no spin. It passed by those of the host's hops that the potential, corrected by the case's DFT results, put about 0.3 eV or more under their route's top. Hops in which atoms pass from site to site in a ring round the cell were left out. Each relaxed hop was traced from end to end, in steps that move no atom by more than about 1 Å, so a short one may have no points but its ends and its top. No frequencies were calculated. Each energy is a single point on 25 k-points, with a search for lower electronic states, extrapolated from a smearing of 0.15 eV. There the program solves a few k-points and interpolates to the rest, and the search's trials take a coarser mesh. The other methods are such single points on r²SCAN's deciding structures, on 25 k-points, scaled to their own volume of Ir: PBEsol (330 eV, lengths × 0.9959) and RPBE (330 eV, lengths × 1.011). Lengths, charges and moments are r²SCAN's. A route is a chain of hops that carries Al on without end, at least partly along the named direction, and its migration barrier is its highest point over that defect's lowest form. A guest and its vacancy or extra atom travel together, within about half the cell's width, so routes on which they part are left out. Each activation energy counts from the lowest state in its own cell, so where the boundary binds the mover it can have a higher one than the crystal and still carry more. An activation energy adds the cost of forming that defect from the lowest state of Al in the same cell, with the host's atoms taken from or given to the perfect crystal.", "known_errors": "In random cases without a gap, a second search, twice as hard and on another potential, changed the easiest direction's value by 0.03 eV on average (2% of the mean value), and by over 0.1 eV in 4 of 32, and the other direction's by 0.02 eV on average (1% of the mean value), and by over 0.1 eV in 3 of 32. In tests, mostly of metals' grain boundaries, a new search in a cell of about twice the area changed the easiest direction's value by 0.15 eV on average (8% of the mean value), and by over 0.1 eV in 7 of 12, and the other direction's by 0.13 eV on average (6% of the mean value), and by over 0.1 eV in 3 of 11. One ordered boundary or interface at 0 K isn't a real one, which is more disordered and has many routes.", "lab_check": "This sort missed its lab check, of activation energies in metals. Differences between guests in one metal were off by 0.41 eV, or 148% of their measured size. Differences between metals' self-diffusion were off by 0.50 eV, or 54% of their measured size. Most guests' measurements are of the triple product, which includes segregation, and were compared with the route's top over the guest in the perfect crystal. The median of three of our higher-energy boundaries stood for a polycrystal. Each was taken in its easiest direction, though a real polycrystal needs the harder ones too.", "clean_boundary": {"method": "r²SCAN", "crystal": "fcc", "sigma": 5, "disorientation_deg": 36.87, "energy_J_m2": 1.634, "excess_volume_A": 0.4, "work_of_separation_J_m2": 5.07, "roomiest_hole_radius_A": 2.25, "roomiest_hole_radius_in_the_bulk_A": 1.92, "repeat_in_coincidence_cells": 1, "found_by": "A search of 5,099 trials on interatomic potentials, ranked by the learned PET-MAD, varied the grains' slide, the boundary's number of atoms and its repeat, at the crystal's composition. r²SCAN relaxed the lowest candidates, and this is the lowest of those that ended soundly, or the simplest that ties with it."}, "in_the_perfect_crystal": [{"defect": "Al on a site", "searched": {"PET-MAD": {"starts": 5, "forms": 1}, "r²SCAN": {"forms": 1}}, "forms": [{"form": "A", "Al": {"neighbours_A": {"Ir": [2.71, 2.71, 2.71, 2.71, 2.71, 2.71, 2.71, 2.71, 2.71, 2.71, 2.71, 2.71]}, "next_atom_beyond_those_A": 3.83, "Voronoi_volume_A3": 14.1, "from_the_nearest_Ir_site_A": 0.0, "Bader_charge_e": 2.32}, "over_the_lowest_form_eV": {"r²SCAN": 0.0}}], "lowest_form_over_the_lowest_state_of_Al_here_eV": {"r²SCAN": 0.0, "PBEsol": 0.0, "RPBE": 0.0}}, {"defect": "Al in place of Ir, with one Ir vacancy", "searched": {"PET-MAD": {"starts": 20, "forms": 4, "paths": 6}, "r²SCAN": {"forms": 3, "paths": 2}}, "forms": [{"form": "A", "Al": {"neighbours_A": {"Ir": [2.69, 2.69, 2.69, 2.69, 2.71, 2.71, 2.71, 2.73, 2.73, 2.73, 2.73, 2.78]}, "next_atom_beyond_those_A": 3.79, "Voronoi_volume_A3": 14.2, "from_the_nearest_Ir_site_A": 0.05, "Bader_charge_e": 2.32}, "emptiest_Ir_site_before_it_was_emptied": {"neighbours_A": {"Ir": [2.72, 2.72, 2.72, 2.72, 2.72, 2.72, 2.72, 2.72, 2.72, 2.72, 2.72, 2.72]}, "next_atom_beyond_those_A": 3.84, "Voronoi_volume_A3": 14.2}, "nearest_atom_to_that_site_now_A": 2.67, "Al_to_that_A": 5.38, "over_the_lowest_form_eV": {"r²SCAN": 0.0}}, {"form": "B", "Al": {"neighbours_A": {"Ir": [2.65, 2.65, 2.65, 2.65, 2.69, 2.7, 2.77, 2.77, 2.77, 2.77, 2.81]}, "next_atom_beyond_those_A": 3.72, "Voronoi_volume_A3": 15.4, "from_the_nearest_Ir_site_A": 0.12, "Bader_charge_e": 2.27}, "emptiest_Ir_site_before_it_was_emptied": {"neighbours_A": {"Ir": [2.72, 2.72, 2.72, 2.72, 2.72, 2.72, 2.72, 2.72, 2.72, 2.72, 2.72, 2.72]}, "next_atom_beyond_those_A": 3.84, "Voronoi_volume_A3": 14.2}, "nearest_atom_to_that_site_now_A": 2.6, "Al_to_that_A": 2.6, "over_the_lowest_form_eV": {"r²SCAN": 0.11}}], "lowest_form_over_the_lowest_state_of_Al_here_eV": {"r²SCAN": 1.61, "PBEsol": 1.85, "RPBE": 1.52}, "main_hops": [{"hop": 1, "between_forms": ["B", "B"], "atoms_that_move_A": [["Al", 2.48]], "Al_at_the_top": {"neighbours_A": {"Ir": [2.42, 2.42, 2.42, 2.42]}, "next_atom_beyond_those_A": 2.98, "Voronoi_volume_A3": 17.5, "Bader_charge_e": 2.24}, "top_over_its_two_ends_eV": {"r²SCAN": [0.69, 0.69]}, "top_over_the_lowest_form_eV": {"r²SCAN": 0.81}}, {"hop": 2, "between_forms": ["B", "B"], "atoms_that_move_A": [["Ir", 2.68]], "Ir_at_the_top": {"neighbours_A": {"Al": [2.41], "Ir": [2.46, 2.5, 2.58, 2.8, 2.8, 3.06, 3.07]}, "next_atom_beyond_those_A": 3.48, "Voronoi_volume_A3": 17.8, "Bader_charge_e": -0.36}, "top_over_its_two_ends_eV": {"r²SCAN": [2.39, 2.39]}, "top_over_the_lowest_form_eV": {"r²SCAN": 2.5}}], "lowest_route_in_any_direction": {"hops_in_a_repeat": 4, "repeat_A": 2.72, "highest_hop": 2, "migration_barrier_eV": {"r²SCAN": 2.5, "PBEsol": 2.6, "RPBE": 2.33}}}, {"defect": "Al as an interstitial, or on a site beside an interstitial Ir atom", "not_calculated": "The learned potential put this defect's forms, and any routes that it found, over 1 eV above another's."}], "at_the_boundary": [{"defect": "Al on a site", "searched": {"PET-MAD": {"starts": 26, "forms": 10}, "r²SCAN": {"forms": 5}}, "forms": [{"form": "A", "Al": {"height_A": 1.27, "neighbours_A": {"Ir": [2.39, 2.57, 2.57, 2.58, 2.68, 2.68, 2.71, 2.73, 2.94, 2.94]}, "next_atom_beyond_those_A": 3.65, "Voronoi_volume_A3": 14.8, "from_the_nearest_Ir_site_A": 0.07, "Bader_charge_e": 2.26}, "over_the_lowest_form_eV": {"r²SCAN": 0.0}}], "lowest_form_over_the_lowest_state_of_Al_here_eV": {"r²SCAN": 0.0, "PBEsol": 0.0, "RPBE": 0.0}}, {"defect": "Al in place of Ir, with one Ir vacancy", "searched": {"PET-MAD": {"starts": 224, "forms": 250, "paths": 1185}, "r²SCAN": {"forms": 42, "paths": 18, "further_tops_looked_at": 34}}, "forms": [{"form": "A", "Al": {"height_A": 1.26, "neighbours_A": {"Ir": [2.38, 2.55, 2.55, 2.57, 2.67, 2.68, 2.72, 2.72, 2.92, 2.94]}, "next_atom_beyond_those_A": 3.64, "Voronoi_volume_A3": 14.6, "from_the_nearest_Ir_site_A": 0.09, "Bader_charge_e": 2.27}, "emptiest_Ir_site_before_it_was_emptied": {"height_A": 1.17, "neighbours_A": {"Ir": [2.41, 2.62, 2.62, 2.62, 2.64, 2.69, 2.69, 2.83, 2.85, 2.85]}, "next_atom_beyond_those_A": 3.68, "Voronoi_volume_A3": 14.9}, "nearest_atom_to_that_site_now_A": 2.2, "Al_to_that_A": 4.55, "over_the_lowest_form_eV": {"r²SCAN": 0.0}}, {"form": "B", "Al": {"height_A": 1.27, "neighbours_A": {"Ir": [2.39, 2.56, 2.57, 2.58, 2.67, 2.7, 2.7, 2.74, 2.93, 2.95]}, "next_atom_beyond_those_A": 3.65, "Voronoi_volume_A3": 14.8, "from_the_nearest_Ir_site_A": 0.1, "Bader_charge_e": 2.25}, "emptiest_Ir_site_before_it_was_emptied": {"height_A": 3.71, "neighbours_A": {"Ir": [2.64, 2.69, 2.69, 2.7, 2.7, 2.71, 2.72, 2.72, 2.74, 2.74, 2.77, 2.77]}, "next_atom_beyond_those_A": 3.79, "Voronoi_volume_A3": 14.2}, "nearest_atom_to_that_site_now_A": 2.48, "Al_to_that_A": 4.66, "over_the_lowest_form_eV": {"r²SCAN": 0.02}}, {"form": "C", "Al": {"height_A": 1.21, "neighbours_A": {"Ir": [2.38, 2.55, 2.58, 2.58, 2.67, 2.7, 2.71, 2.74, 2.92, 2.94]}, "next_atom_beyond_those_A": 3.66, "Voronoi_volume_A3": 14.8, "from_the_nearest_Ir_site_A": 0.12, "Bader_charge_e": 2.25}, "emptiest_Ir_site_before_it_was_emptied": {"height_A": 3.64, "neighbours_A": {"Ir": [2.64, 2.69, 2.69, 2.7, 2.7, 2.71, 2.72, 2.72, 2.74, 2.74, 2.77, 2.77]}, "next_atom_beyond_those_A": 3.79, "Voronoi_volume_A3": 14.2}, "nearest_atom_to_that_site_now_A": 2.48, "Al_to_that_A": 4.67, "over_the_lowest_form_eV": {"r²SCAN": 0.04}}, {"form": "D", "Al": {"height_A": 1.21, "neighbours_A": {"Ir": [2.37, 2.53, 2.56, 2.58, 2.65, 2.69, 2.7, 2.75, 2.91, 2.93]}, "next_atom_beyond_those_A": 3.64, "Voronoi_volume_A3": 14.6, "from_the_nearest_Ir_site_A": 0.1, "Bader_charge_e": 2.26}, "emptiest_Ir_site_before_it_was_emptied": {"height_A": 1.17, "neighbours_A": {"Ir": [2.41, 2.62, 2.62, 2.62, 2.64, 2.69, 2.69, 2.83, 2.85, 2.85]}, "next_atom_beyond_those_A": 3.68, "Voronoi_volume_A3": 14.9}, "nearest_atom_to_that_site_now_A": 2.21, "Al_to_that_A": 3.82, "over_the_lowest_form_eV": {"r²SCAN": 0.13}}, {"form": "E", "Al": {"height_A": 1.24, "neighbours_A": {"Ir": [2.38, 2.57, 2.59, 2.59, 2.65, 2.68, 2.71, 2.74, 2.95, 2.96]}, "next_atom_beyond_those_A": 3.68, "Voronoi_volume_A3": 14.9, "from_the_nearest_Ir_site_A": 0.12, "Bader_charge_e": 2.25}, "emptiest_Ir_site_before_it_was_emptied": {"height_A": 1.84, "neighbours_A": {"Ir": [2.62, 2.69, 2.69, 2.74, 2.74, 2.74, 2.75, 2.77, 2.77, 2.8, 2.8]}, "next_atom_beyond_those_A": 3.74, "Voronoi_volume_A3": 15.5}, "nearest_atom_to_that_site_now_A": 2.47, "Al_to_that_A": 3.97, "over_the_lowest_form_eV": {"r²SCAN": 0.59}}, {"form": "F", "Al": {"height_A": 1.19, "neighbours_A": {"Ir": [2.4, 2.57, 2.58, 2.59, 2.68, 2.69, 2.72, 2.76, 2.88]}, "next_atom_beyond_those_A": 3.65, "Voronoi_volume_A3": 16.3, "from_the_nearest_Ir_site_A": 0.04, "Bader_charge_e": 2.22}, "emptiest_Ir_site_before_it_was_emptied": {"height_A": 0.02, "neighbours_A": {"Ir": [2.8, 2.8, 2.8, 2.8, 2.81, 2.83, 2.85, 2.85, 2.87, 2.87, 2.92, 2.94]}, "next_atom_beyond_those_A": 3.84, "Voronoi_volume_A3": 16.9}, "nearest_atom_to_that_site_now_A": 2.8, "Al_to_that_A": 2.85, "over_the_lowest_form_eV": {"r²SCAN": 0.74}}, {"form": "G", "Al": {"height_A": 0.02, "neighbours_A": {"Ir": [2.74, 2.76, 2.8, 2.8, 2.81, 2.81, 2.83, 2.87, 2.87, 2.91, 2.94]}, "next_atom_beyond_those_A": 3.76, "Voronoi_volume_A3": 17.4, "from_the_nearest_Ir_site_A": 0.08, "Bader_charge_e": 2.03}, "emptiest_Ir_site_before_it_was_emptied": {"height_A": 1.17, "neighbours_A": {"Ir": [2.41, 2.62, 2.62, 2.62, 2.64, 2.69, 2.69, 2.83, 2.85, 2.85]}, "next_atom_beyond_those_A": 3.68, "Voronoi_volume_A3": 14.9}, "nearest_atom_to_that_site_now_A": 2.23, "Al_to_that_A": 2.79, "over_the_lowest_form_eV": {"r²SCAN": 0.74}}, {"form": "H", "Al": {"height_A": 1.24, "neighbours_A": {"Ir": [2.38, 2.57, 2.58, 2.59, 2.7, 2.7, 2.74, 2.93, 2.93]}, "next_atom_beyond_those_A": 3.67, "Voronoi_volume_A3": 16.8, "from_the_nearest_Ir_site_A": 0.09, "Bader_charge_e": 2.17}, "emptiest_Ir_site_before_it_was_emptied": {"height_A": 0.02, "neighbours_A": {"Ir": [2.8, 2.8, 2.8, 2.8, 2.81, 2.83, 2.85, 2.85, 2.87, 2.87, 2.92, 2.94]}, "next_atom_beyond_those_A": 3.84, "Voronoi_volume_A3": 16.9}, "nearest_atom_to_that_site_now_A": 2.74, "Al_to_that_A": 2.74, "over_the_lowest_form_eV": {"r²SCAN": 0.82}}, {"form": "I", "Al": {"height_A": 0.3, "neighbours_A": {"Ir": [2.27, 2.38, 2.48, 2.48, 2.52, 2.68, 2.84, 2.84]}, "next_atom_beyond_those_A": 3.29, "Voronoi_volume_A3": 15.3, "from_the_nearest_Ir_site_A": 2.0, "Bader_charge_e": 2.26}, "emptiest_Ir_site_before_it_was_emptied": {"height_A": 1.17, "neighbours_A": {"Ir": [2.41, 2.62, 2.62, 2.62, 2.64, 2.69, 2.69, 2.83, 2.85, 2.85]}, "next_atom_beyond_those_A": 3.68, "Voronoi_volume_A3": 14.9}, "nearest_atom_to_that_site_now_A": 2.17, "Al_to_that_A": 2.17, "over_the_lowest_form_eV": {"r²SCAN": 1.08}}], "lowest_form_over_the_lowest_state_of_Al_here_eV": {"r²SCAN": 1.31, "PBEsol": 1.42, "RPBE": 1.21}, "main_hops": [{"hop": 1, "between_forms": ["one that isn't listed", "one that isn't listed"], "atoms_that_move_A": [["Ir", 2.38], ["Al", 1.93]], "Al_at_the_top": {"height_A": 1.17, "neighbours_A": {"Ir": [2.46, 2.51, 2.53, 2.55, 2.59, 2.88, 2.89]}, "next_atom_beyond_those_A": 3.25, "Voronoi_volume_A3": 16.5, "Bader_charge_e": 2.2}, "top_over_the_lowest_form_eV": {"r²SCAN": 1.37}}, {"hop": 2, "between_forms": ["F", "G"], "atoms_that_move_A": [["Al", 2.8]], "Al_at_the_top": {"height_A": 0.72, "neighbours_A": {"Ir": [2.31, 2.37, 2.63, 2.63]}, "next_atom_beyond_those_A": 2.93, "Voronoi_volume_A3": 19.4, "Bader_charge_e": 2.14}, "top_over_its_two_ends_eV": {"r²SCAN": [0.69, 0.68]}, "top_over_the_lowest_form_eV": {"r²SCAN": 1.43}}, {"hop": 3, "between_forms": ["D", "I"], "atoms_that_move_A": [["Al", 2.14]], "Al_at_the_top": {"height_A": 0.65, "neighbours_A": {"Ir": [2.28, 2.31, 2.41, 2.47, 2.66]}, "next_atom_beyond_those_A": 2.9, "Voronoi_volume_A3": 15.9, "Bader_charge_e": 2.23}, "top_over_its_two_ends_eV": {"r²SCAN": [1.31, 0.36]}, "top_over_the_lowest_form_eV": {"r²SCAN": 1.44}}, {"hop": 4, "between_forms": ["H", "E"], "atoms_that_move_A": [["Ir", 2.84]], "Ir_at_the_top": {"height_A": 0.56, "neighbours_A": {"Ir": [2.52, 2.56, 2.59, 2.66, 2.86, 2.96, 3.17], "Al": [2.92]}, "next_atom_beyond_those_A": 3.51, "Voronoi_volume_A3": 19.8, "Bader_charge_e": -0.01}, "top_over_its_two_ends_eV": {"r²SCAN": [1.08, 1.32]}, "top_over_the_lowest_form_eV": {"r²SCAN": 1.9}}], "lowest_route_along_[001]": {"hops_in_a_repeat": 10, "repeat_A": {"[001]": 3.85, "[1-20]": 0.0}, "highest_hop": 3, "migration_barrier_eV": {"r²SCAN": 1.44, "PBEsol": 1.49, "RPBE": 1.33}}, "lowest_route_along_[1-20]": {"hops_in_a_repeat": 11, "repeat_A": {"[001]": 1.92, "[1-20]": 4.3}, "highest_hop": 4, "migration_barrier_eV": {"r²SCAN": 1.9, "PBEsol": 2.08, "RPBE": 1.73}}}, {"defect": "Al as an interstitial, or on a site beside an interstitial Ir atom", "searched": {"PET-MAD": {"starts": 151, "forms": 36, "paths": 843}, "r²SCAN": {"forms": 5, "paths": 7, "further_tops_looked_at": 9}}, "forms": [{"form": "A", "Al": {"height_A": 0.04, "neighbours_A": {"Ir": [2.33, 2.33, 2.47, 2.47, 2.48, 2.48, 2.51, 2.75, 2.75]}, "next_atom_beyond_those_A": 3.17, "Voronoi_volume_A3": 12.3, "from_the_nearest_Ir_site_A": 2.15, "Bader_charge_e": 2.32}, "over_the_lowest_form_eV": {"r²SCAN": 0.0}}, {"form": "B", "Al": {"height_A": 1.27, "neighbours_A": {"Ir": [2.44, 2.45, 2.46, 2.57, 2.62, 2.64, 2.76, 2.82, 2.83]}, "next_atom_beyond_those_A": 3.1, "Voronoi_volume_A3": 14.4, "from_the_nearest_Ir_site_A": 0.26, "Bader_charge_e": 2.28}, "Ir_atom_farthest_off_a_site": {"height_A": 0.21, "neighbours_A": {"Ir": [2.36, 2.46, 2.54, 2.55, 2.58, 2.59, 2.75, 2.82, 2.9], "Al": [2.46]}, "next_atom_beyond_those_A": 3.39, "Voronoi_volume_A3": 13.1, "from_the_nearest_Ir_site_A": 2.03}, "Al_to_that_A": 2.46, "host_atoms_well_off_their_sites": 1, "over_the_lowest_form_eV": {"r²SCAN": 0.69}}, {"form": "C", "Al": {"height_A": 1.21, "neighbours_A": {"Ir": [2.44, 2.45, 2.46, 2.57, 2.62, 2.64, 2.75, 2.81, 2.86]}, "next_atom_beyond_those_A": 3.1, "Voronoi_volume_A3": 14.4, "from_the_nearest_Ir_site_A": 0.25, "Bader_charge_e": 2.28}, "Ir_atom_farthest_off_a_site": {"height_A": 0.14, "neighbours_A": {"Ir": [2.36, 2.46, 2.54, 2.54, 2.58, 2.59, 2.74, 2.81, 2.92], "Al": [2.46]}, "next_atom_beyond_those_A": 3.37, "Voronoi_volume_A3": 13.0, "from_the_nearest_Ir_site_A": 2.02}, "Al_to_that_A": 2.46, "host_atoms_well_off_their_sites": 1, "over_the_lowest_form_eV": {"r²SCAN": 0.74}}, {"form": "D", "Al": {"height_A": 0.02, "neighbours_A": {"Ir": [2.38, 2.38, 2.4, 2.4, 2.45, 2.45]}, "next_atom_beyond_those_A": 3.4, "Voronoi_volume_A3": 14.8, "from_the_nearest_Ir_site_A": 1.93, "Bader_charge_e": 2.26}, "host_atoms_well_off_their_sites": 2, "over_the_lowest_form_eV": {"r²SCAN": 1.12}}, {"form": "E", "Al": {"height_A": 0.03, "neighbours_A": {"Ir": [2.29, 2.3, 2.48, 2.54, 2.54, 2.54, 2.55, 2.63, 2.63]}, "next_atom_beyond_those_A": 3.31, "Voronoi_volume_A3": 12.6, "from_the_nearest_Ir_site_A": 2.05, "Bader_charge_e": 2.32}, "host_atoms_well_off_their_sites": 2, "over_the_lowest_form_eV": {"r²SCAN": 1.61}}], "lowest_form_over_the_lowest_state_of_Al_here_eV": {"r²SCAN": 1.04, "PBEsol": 1.03, "RPBE": 0.95}, "main_hops": [{"hop": 1, "between_forms": ["B", "B"], "atoms_that_move_A": [["Ir", 2.36], ["Ir", 2.36]], "Ir_at_the_top": {"height_A": 0.34, "neighbours_A": {"Al": [2.39], "Ir": [2.44, 2.48, 2.5, 2.67, 2.72, 2.79, 2.8]}, "next_atom_beyond_those_A": 3.09, "Voronoi_volume_A3": 14.9, "Bader_charge_e": -0.35}, "top_over_its_two_ends_eV": {"r²SCAN": [0.83, 0.83]}, "top_over_the_lowest_form_eV": {"r²SCAN": 1.52}}, {"hop": 2, "between_forms": ["A", "B"], "atoms_that_move_A": [["Al", 2.18], ["Ir", 2.16]], "Al_at_the_top": {"height_A": 0.47, "neighbours_A": {"Ir": [2.33, 2.41, 2.47, 2.63, 2.63, 2.64, 2.64, 2.72, 2.98]}, "next_atom_beyond_those_A": 3.28, "Voronoi_volume_A3": 14.0, "Bader_charge_e": 2.26}, "top_over_its_two_ends_eV": {"r²SCAN": [1.53, 0.85]}, "top_over_the_lowest_form_eV": {"r²SCAN": 1.53}}, {"hop": 3, "between_forms": ["D", "C"], "atoms_that_move_A": [["Al", 2.0], ["Ir", 1.78]], "Al_at_the_top": {"height_A": 0.96, "neighbours_A": {"Ir": [2.28, 2.33, 2.33, 2.54, 2.54, 2.6, 2.61]}, "next_atom_beyond_those_A": 3.16, "Voronoi_volume_A3": 13.8, "Bader_charge_e": 2.28}, "top_over_its_two_ends_eV": {"r²SCAN": [0.93, 1.31]}, "top_over_the_lowest_form_eV": {"r²SCAN": 2.06}}, {"hop": 4, "between_forms": ["E", "A"], "atoms_that_move_A": [["Ir", 1.74], ["Ir", 1.72]], "Ir_at_the_top": {"height_A": 0.05, "neighbours_A": {"Ir": [2.4, 2.41, 2.5, 2.54, 2.67, 2.67, 2.67]}, "next_atom_beyond_those_A": 3.03, "Voronoi_volume_A3": 15.3, "Bader_charge_e": -0.04}, "top_over_its_two_ends_eV": {"r²SCAN": [0.59, 2.21]}, "top_over_the_lowest_form_eV": {"r²SCAN": 2.21}}], "lowest_route_along_[001]": {"hops_in_a_repeat": 3, "repeat_A": {"[001]": 3.84, "[1-20]": 0.0}, "highest_hop": 2, "migration_barrier_eV": {"r²SCAN": 1.53, "PBEsol": 1.62, "RPBE": 1.4}}, "lowest_route_along_[1-20]": {"hops_in_a_repeat": 4, "repeat_A": {"[001]": 1.92, "[1-20]": 4.3}, "highest_hop": 4, "migration_barrier_eV": {"r²SCAN": 2.21, "PBEsol": 2.38, "RPBE": 2.02}}}], "result": {"in the perfect crystal": {"carried_in_r²SCAN_by": "Al in place of Ir, with one Ir vacancy", "activation_energy_eV": {"r²SCAN": 4.11, "PBEsol": 4.45, "RPBE": 3.85}}, "along [001]": {"carried_in_r²SCAN_by": "Al as an interstitial, or on a site beside an interstitial Ir atom", "activation_energy_eV": {"r²SCAN": 2.57, "PBEsol": 2.66, "RPBE": 2.35}}, "along [1-20]": {"carried_in_r²SCAN_by": "Al in place of Ir, with one Ir vacancy", "activation_energy_eV": {"r²SCAN": 3.22, "PBEsol": 3.42, "RPBE": 2.94}}, "segregation_energy_eV_negative_if_bound": {"r²SCAN": -0.41, "PBEsol": -0.47, "RPBE": -0.39}, "easiest_top_over_the_lowest_state_in_the_perfect_crystal_eV": {"r²SCAN": 2.16, "PBEsol": 2.19, "RPBE": 1.96}, "easiest_direction_less_the_perfect_crystal_eV": {"r²SCAN": -1.53, "PBEsol": -1.79, "RPBE": -1.5}, "agreement": "The methods agree on the sign. In r²SCAN, PBEsol and RPBE the activation energy is lower along the boundary. They span 0.29 eV, or 16% of the largest.", "with_the_segregation_energy_counted": {"about": "That difference plus the segregation energy is the change in the activation energy of the flux of Al, while it's dilute and in equilibrium with the perfect crystal. A strongly bound one soon fills its sites, and then gains less.", "easiest_direction_less_the_perfect_crystal_eV": {"r²SCAN": -1.94, "PBEsol": -2.25, "RPBE": -1.89}, "agreement": "The methods agree on the sign. In r²SCAN, PBEsol and RPBE that flux has a lower activation energy along the boundary. They span 0.36 eV, or 16% of the largest."}, "log10_rates": {"about": "The common logarithm of (kT/h) exp(−E/kT), per second, with that activation energy as E. The prefactor is assumed, and entropies and correlation are left out, so it may be off by a few powers of ten.", "at_100_C": {"easiest direction": {"r²SCAN": -21.8, "PBEsol": -23.0, "RPBE": -18.8, "spread": 4.2}, "perfect crystal": {"r²SCAN": -42.6, "PBEsol": -47.2, "RPBE": -39.1, "spread": 8.1}}, "at_400_C": {"easiest direction": {"r²SCAN": -6.1, "PBEsol": -6.8, "RPBE": -4.4, "spread": 2.4}, "perfect crystal": {"r²SCAN": -17.6, "PBEsol": -20.2, "RPBE": -15.7, "spread": 4.5}}}}, "structures": {"of": "Al as an interstitial, or on a site beside an interstitial Ir atom, at the boundary, relaxed in r²SCAN", "cell_A": [[9.6125, 4.2988, 0.0], [0.0, 8.5976, 0.0], [0.0, 0.0, 26.6006]], "boundary_at_z_A": 13.3, "symbols": "Ir Ir Ir Ir Ir Ir Ir Ir Ir Ir Ir Ir Ir Ir Ir Ir Ir Ir Ir Ir Ir Ir Ir Ir Ir Ir Ir Ir Ir Ir Ir Ir Ir Ir Ir Ir Ir Ir Ir Ir Ir Ir Ir Ir Ir Ir Ir Ir Ir Ir Ir Ir Ir Ir Ir Ir Ir Ir Ir Ir Ir Ir Ir Ir Ir Ir Ir Ir Ir Ir Ir Ir Ir Ir Ir Ir Ir Ir Ir Ir Ir Ir Ir Ir Ir Ir Ir Ir Ir Ir Ir Ir Ir Ir Ir Ir Ir Ir Ir Ir Ir Ir Ir Ir Ir Ir Ir Ir Ir Ir Ir Ir Ir Ir Ir Ir Ir Ir Ir Ir Ir Ir Ir Ir Ir Ir Ir Ir Ir Ir Ir Ir Ir Ir Ir Ir Ir Ir Ir Ir Ir Ir Ir Ir Ir Ir Ir Ir Ir Ir Al", "lowest_form_A": [[3.84, 0.48, 1.17], [3.84, 3.02, 1.84], [3.84, 3.0, 24.7], [3.84, 0.45, 25.37], [1.92, 2.21, 26.58], [5.77, 4.78, 1.17], [5.77, 7.32, 1.84], [5.77, 7.3, 24.7], [5.77, 4.75, 25.37], [3.84, 6.51, 26.58], [7.69, 9.08, 1.17], [7.69, 11.62, 1.84], [7.69, 11.59, 24.7], [7.69, 9.05, 25.37], [5.77, 10.81, 26.58], [9.61, 4.78, 1.17], [9.61, 7.32, 1.84], [9.61, 7.3, 24.7], [9.61, 4.75, 25.37], [7.69, 6.51, 26.58], [11.54, 9.08, 1.17], [11.54, 11.62, 1.84], [11.54, 11.59, 24.7], [11.54, 9.05, 25.37], [9.61, 10.81, 26.58], [1.92, 1.3, 2.74], [1.92, 3.86, 3.63], [3.84, 2.16, 4.44], [1.92, 0.43, 5.31], [1.92, 3.01, 6.21], [3.84, 1.3, 6.99], [3.84, 3.88, 7.89], [1.92, 2.16, 8.77], [3.84, 0.46, 9.57], [3.84, 3.01, 10.47], [1.91, 1.28, 11.37], [1.81, 3.81, 12.04], [3.85, 2.0, 13.28], [1.83, 3.78, 14.5], [1.91, 1.26, 15.17], [3.84, 2.99, 16.07], [3.84, 0.44, 16.96], [1.92, 2.14, 17.77], [3.85, 3.86, 18.65], [3.84, 1.28, 19.55], [1.92, 2.99, 20.33], [1.92, 0.41, 21.23], [3.84, 2.13, 22.1], [1.92, 3.83, 22.91], [1.92, 1.28, 23.8], [3.84, 5.6, 2.74], [3.84, 8.16, 3.63], [5.77, 6.45, 4.43], [3.84, 4.73, 5.31], [3.84, 7.32, 6.18], [5.77, 5.6, 6.98], [5.76, 8.19, 7.88], [3.84, 6.48, 8.7], [5.77, 4.76, 9.56], [5.77, 7.32, 10.46], [3.84, 5.66, 11.23], [3.84, 8.14, 12.06], [5.83, 6.42, 13.27], [3.84, 8.12, 14.48], [3.84, 5.63, 15.31], [5.77, 7.3, 16.08], [5.77, 4.73, 16.98], [3.84, 6.45, 17.84], [5.77, 8.17, 18.66], [5.77, 5.58, 19.56], [3.85, 7.29, 20.36], [3.84, 4.7, 21.23], [5.77, 6.43, 22.1], [3.84, 8.13, 22.91], [3.84, 5.57, 23.8], [5.77, 9.9, 2.74], [5.77, 12.45, 3.63], [7.69, 10.75, 4.44], [5.77, 9.03, 5.31], [5.77, 11.61, 6.21], [7.69, 9.9, 6.99], [7.69, 12.48, 7.88], [5.76, 10.76, 8.77], [7.68, 9.06, 9.57], [7.72, 11.6, 10.42], [5.78, 9.88, 11.37], [5.88, 12.41, 12.04], [7.68, 10.68, 13.27], [5.86, 12.38, 14.5], [5.78, 9.86, 15.17], [7.72, 11.58, 16.11], [7.69, 9.03, 16.96], [5.77, 10.74, 17.77], [7.69, 12.46, 18.66], [7.69, 9.88, 19.55], [5.77, 11.58, 20.33], [5.77, 9.01, 21.23], [7.69, 10.73, 22.1], [5.77, 12.43, 22.91], [5.77, 9.88, 23.8], [7.69, 5.6, 2.74], [7.69, 8.15, 3.63], [9.61, 6.45, 4.44], [7.69, 4.73, 5.31], [7.69, 7.31, 6.2], [9.61, 5.61, 6.99], [9.61, 8.18, 7.88], [7.68, 6.46, 8.75], [9.62, 4.76, 9.57], [9.58, 7.3, 10.42], [7.71, 5.59, 11.37], [7.69, 8.13, 12.06], [9.62, 6.38, 13.27], [7.69, 8.1, 14.48], [7.7, 5.57, 15.17], [9.58, 7.28, 16.11], [9.61, 4.73, 16.96], [7.68, 6.43, 17.79], [9.61, 8.16, 18.66], [9.61, 5.58, 19.55], [7.69, 7.29, 20.33], [7.69, 4.7, 21.23], [9.61, 6.43, 22.1], [7.69, 8.13, 22.91], [7.69, 5.58, 23.8], [9.61, 9.9, 2.74], [9.61, 12.45, 3.63], [11.54, 10.75, 4.43], [9.61, 9.03, 5.31], [9.62, 11.61, 6.2], [11.53, 9.9, 6.98], [11.54, 12.49, 7.88], [9.62, 10.76, 8.75], [11.53, 9.06, 9.56], [11.53, 11.62, 10.46], [9.6, 9.89, 11.37], [9.61, 12.43, 12.06], [11.47, 10.71, 13.27], [9.61, 12.4, 14.48], [9.6, 9.87, 15.17], [11.53, 11.6, 16.08], [11.53, 9.03, 16.98], [9.62, 10.73, 17.79], [11.54, 12.46, 18.66], [11.53, 9.88, 19.56], [9.62, 11.58, 20.33], [9.61, 9.0, 21.23], [11.54, 10.73, 22.1], [9.61, 12.43, 22.91], [9.61, 9.87, 23.8], [3.84, 4.52, 13.26]], "top_of_the_easiest_route_A": [[3.84, 0.48, 1.17], [3.84, 3.02, 1.84], [3.84, 3.0, 24.7], [3.84, 0.45, 25.37], [1.92, 2.21, 26.58], [5.77, 4.78, 1.17], [5.77, 7.32, 1.84], [5.77, 7.3, 24.7], [5.77, 4.75, 25.37], [3.84, 6.51, 26.58], [7.69, 9.08, 1.17], [7.69, 11.62, 1.84], [7.69, 11.59, 24.7], [7.69, 9.05, 25.37], [5.77, 10.81, 26.58], [9.61, 4.78, 1.17], [9.61, 7.32, 1.84], [9.61, 7.3, 24.7], [9.61, 4.75, 25.37], [7.69, 6.51, 26.58], [11.54, 9.08, 1.17], [11.54, 11.62, 1.84], [11.54, 11.59, 24.7], [11.54, 9.05, 25.37], [9.61, 10.81, 26.58], [1.92, 1.33, 2.73], [1.92, 3.9, 3.64], [3.84, 2.21, 4.44], [1.93, 0.5, 5.31], [1.93, 3.1, 6.21], [3.85, 1.4, 6.99], [3.85, 3.99, 7.91], [1.93, 2.29, 8.76], [3.85, 0.61, 9.59], [3.85, 3.14, 10.49], [1.92, 1.41, 11.41], [1.84, 3.98, 12.06], [3.82, 1.9, 13.47], [1.94, 3.67, 14.49], [1.89, 1.14, 15.2], [3.78, 2.83, 16.13], [3.83, 0.29, 16.98], [1.89, 2.0, 17.81], [3.85, 3.76, 18.68], [3.84, 1.18, 19.55], [1.92, 2.9, 20.34], [1.92, 0.34, 21.24], [3.84, 2.08, 22.1], [1.92, 3.79, 22.91], [1.92, 1.25, 23.8], [3.85, 5.62, 2.74], [3.85, 8.2, 3.63], [5.77, 6.5, 4.45], [3.85, 4.79, 5.32], [3.85, 7.4, 6.19], [5.77, 5.7, 7.01], [5.76, 8.31, 7.89], [3.85, 6.59, 8.72], [5.77, 4.89, 9.61], [5.76, 7.44, 10.48], [3.75, 5.83, 11.25], [3.86, 8.3, 12.07], [5.74, 6.55, 13.13], [3.84, 7.95, 14.5], [3.88, 5.42, 15.14], [5.77, 7.14, 16.09], [5.76, 4.6, 16.99], [3.84, 6.31, 17.8], [5.77, 8.05, 18.66], [5.77, 5.49, 19.54], [3.84, 7.2, 20.34], [3.85, 4.64, 21.24], [5.77, 6.38, 22.11], [3.84, 8.09, 22.91], [3.84, 5.55, 23.8], [5.77, 9.93, 2.74], [5.77, 12.49, 3.64], [7.69, 10.8, 4.44], [5.77, 9.1, 5.3], [5.77, 11.7, 6.23], [7.69, 10.0, 6.99], [7.69, 12.59, 7.9], [5.76, 10.9, 8.82], [7.68, 9.21, 9.58], [7.7, 11.73, 10.4], [5.79, 10.1, 11.45], [6.97, 12.71, 12.67], [7.73, 10.44, 13.51], [5.74, 12.12, 14.66], [5.75, 9.65, 15.25], [7.75, 11.43, 16.13], [7.7, 8.89, 16.98], [5.77, 10.6, 17.81], [7.69, 12.36, 18.68], [7.69, 9.78, 19.55], [5.77, 11.5, 20.34], [5.77, 8.94, 21.23], [7.69, 10.68, 22.1], [5.77, 12.39, 22.91], [5.77, 9.85, 23.8], [7.69, 5.62, 2.74], [7.69, 8.2, 3.62], [9.61, 6.5, 4.44], [7.69, 4.8, 5.32], [7.68, 7.4, 6.19], [9.62, 5.71, 6.99], [9.61, 8.31, 7.87], [7.68, 6.6, 8.73], [9.63, 4.9, 9.54], [9.63, 7.48, 10.4], [7.78, 5.85, 11.22], [7.71, 8.29, 12.06], [9.65, 6.41, 13.36], [7.69, 7.94, 14.51], [7.67, 5.38, 15.08], [9.61, 7.16, 16.07], [9.59, 4.6, 16.95], [7.69, 6.31, 17.77], [9.62, 8.05, 18.66], [9.6, 5.48, 19.55], [7.69, 7.2, 20.34], [7.69, 4.64, 21.24], [9.61, 6.38, 22.1], [7.69, 8.09, 22.9], [7.69, 5.55, 23.8], [9.61, 9.93, 2.73], [9.62, 12.5, 3.64], [11.54, 10.8, 4.44], [9.61, 9.1, 5.31], [9.62, 11.7, 6.21], [11.54, 10.0, 6.99], [11.55, 12.6, 7.88], [9.62, 10.88, 8.75], [11.54, 9.2, 9.56], [11.5, 11.79, 10.45], [9.6, 10.03, 11.41], [9.61, 12.62, 12.06], [11.52, 10.65, 13.38], [9.63, 12.24, 14.48], [9.64, 9.73, 15.21], [11.54, 11.45, 16.07], [11.55, 8.89, 16.97], [9.63, 10.61, 17.81], [11.52, 12.35, 18.66], [11.53, 9.78, 19.55], [9.61, 11.5, 20.34], [9.61, 8.94, 21.24], [11.54, 10.68, 22.1], [9.61, 12.39, 22.91], [9.61, 9.85, 23.8], [4.35, 4.23, 12.84]]}, "run_times": ["search for forms and paths on the learned potential PET-MAD, 24 runs (107 to 151 atoms): 2 to 2,047 s each on 8 vCPUs (AMD EPYC, Intel Xeon).", "search for forms and paths on the learned potential PET-MAD, 2 runs (149 to 151 atoms): 3,519 to 3,694 s each on 16 vCPUs (Intel Xeon).", "force constants on the learned potential PET-MAD, from which DFT's optimiser starts, 26 runs (149 to 151 atoms): 43 to 300 s each on 8 vCPUs (AMD EPYC, Intel Xeon).", "r²SCAN relaxations of forms, paths and saddles in the DFT code, 30 runs (149 to 151 atoms): 16 to 172 s each on one H100.", "r²SCAN relaxations of forms, paths and saddles in the DFT code (150 atoms): 215 s on 16 vCPUs (AMD EPYC).", "r²SCAN single point, with a search for lower electronic states, in the DFT code, 24 runs (108 to 151 atoms): 49 to 83 s each on one H100.", "PBEsol stresses of the perfect crystal, for its lattice, in the DFT code (1 atoms): 5 s on 16 vCPUs (AMD EPYC).", "PBEsol single point, with a search for lower electronic states, in the DFT code, 9 runs (149 to 151 atoms): 24 to 41 s each on one H100.", "RPBE stresses of the perfect crystal, for its lattice, in the DFT code (1 atoms): 5 s on 16 vCPUs (AMD EPYC).", "RPBE single point, with a search for lower electronic states, in the DFT code, 9 runs (149 to 151 atoms): 25 to 33 s each on one H100.", "r²SCAN single point, with a search for lower electronic states, in the DFT code, 2 runs (108 to 150 atoms): 49 to 64 s each on one H200.", "PBEsol single point, with a search for lower electronic states, in the DFT code (150 atoms): 23 s on one H200.", "RPBE single point, with a search for lower electronic states, in the DFT code (150 atoms): 28 s on one H200.", "r²SCAN relaxations of forms, paths and saddles in the DFT code, 5 runs (107 to 108 atoms): 408 to 703 s each on 8 vCPUs (AMD EPYC 9755).", "PBEsol single point, with a search for lower electronic states, in the DFT code, 4 runs (107 to 108 atoms): 197 to 226 s each on 8 vCPUs (AMD EPYC, AMD EPYC 9755).", "RPBE single point, with a search for lower electronic states, in the DFT code, 4 runs (107 to 108 atoms): 204 to 258 s each on 8 vCPUs (AMD EPYC, AMD EPYC 9755).", "r²SCAN single point, with a search for lower electronic states, in the DFT code, 4 runs (107 atoms): 439 to 710 s each on 16 vCPUs (AMD EPYC, AMD EPYC 9755, Intel Xeon, Intel Xeon 6975P-C)."]}